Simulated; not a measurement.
{"formula": "Y2IrPd3Ge4", "space_group": "P4mm", "property": "Bader charges", "method": {"name": "r²SCAN, with Bader's analysis of the density", "program": "our DFT code", "known_error": "In our tests on over 100 crystals, our DFT code's and VASP's mean charges of an element differed by 0.01 e in the median, and by about 0.3 e at most, in perchlorates, where our DFT code's match a calculation with all the electrons."}, "notes": ["Sites are numbered by element in the order of the structure's list, and are given only where an element's atoms differ by 0.05 e or more.", "A Bader charge is not an oxidation state: in a salt it's usually smaller, and in an alloy it also counts how the atoms share the space.", "Our own script averages the atoms' charges, and gives any maximum of the density on a bond between two like atoms of a non-metal or metalloid to those atoms.", "Electrons between the atoms, as in an electride, count as an atom's unless the density has a maximum there.", "The values leave out spin–orbit coupling."], "structure": {"cell": {"a": 4.253, "c": 10.063}, "sites": [["Y", "1a", 0, 0, 0], ["Y", "1b", 0.5, 0.5, 0.5111], ["Ir", "1a", 0, 0, 0.6327], ["Pd", "1b", 0.5, 0.5, 0.8846], ["Pd", "2c", 0.5, 0, 0.2579], ["Ge", "1a", 0, 0, 0.3944], ["Ge", "1b", 0.5, 0.5, 0.1255], ["Ge", "2c", 0.5, 0, 0.7556]], "relaxed_in": "r²SCAN", "starting_structure": "a guess, made by putting other elements into another crystal's structure, and relaxing or resizing it with learned potentials"}, "values": {"mean_charges_e": {"Y": 1.8, "Ir": -1.46, "Pd": -0.77, "Ge": 0.05}, "charges_of_unlike_sites_e": {"Pd1": -1.04, "Pd2": -0.64, "Ge1": -0.01, "Ge2": -0.12, "Ge3": 0.16}, "mean_basin_volumes_Å3": {"Y": 15.9, "Ir": 23.6, "Pd": 20.1, "Ge": 16.6}}, "ground_state": {"method": "r²SCAN", "program": "our DFT code", "energy_above_hull_meV_per_atom": 29, "magnetic_order": "none"}, "run_times": {"this_property": ["Our DFT code, r²SCAN single point with Bader charges (10 atoms, 486 k-points): 45 s on 4 vCPUs (AMD EPYC)."]}}